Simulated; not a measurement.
{"series": "Adsorption of the hydrides of C, N, O and F on bare monoclinic ZrO₂(-111)", "what_changes": "the element", "about": "These values are gathered from the members' own records, and the series may have further members that aren't given here. A pair of members is compared in the methods that have both. The methods disagree on it if two put it in opposite orders, each by more than any stated margin, and it's otherwise too close to tell if one is within that margin. Signs are counted likewise. A percentage is null where the mean size is within the margin. Agreement between methods doesn't show that they're right.", "quantities": [{"quantity": "adsorption energy, in eV", "methods_and_checks": ["Plane-wave PAW DFT, with one adsorbate in a periodic slab's cell. A learned potential proposed the poses, r²SCAN+rVV10 relaxed the best, and the other functionals took its lowest structure, which they relaxed again on metals and left as it was elsewhere, so another form may be lower in them. Each value is for the lowest structure found in which the adsorbate stays whole, counted from the clean slab and the free adsorbate, and is negative for binding. A member that reacted in every start, or in effect in its lowest structure, is missing. Reactions weren't searched for and no barrier was calculated, so a member with no remark on a lower product may be only metastable too. Members can also differ in their cell, as each one's coverage shows, and unlike surfaces in their slab's thickness and in how fully they're ended."], "members": [{"member": "CH4", "note": "0.8 per nm²; H partly bonded to the surface's Zr at 2.64 Å", "r²SCAN+rVV10": -0.29, "rev-vdW-DF2": -0.22, "RPBE-D3": -0.22, "HSE06-D3": -0.31, "ωB97M-V": -0.3}, {"member": "NH3", "note": "0.8 per nm²; N bonded to the surface's Zr at 2.38 Å, hydrogen-bonded", "r²SCAN+rVV10": -1.32, "rev-vdW-DF2": -1.21, "RPBE-D3": -1.13, "HSE06-D3": -1.3, "ωB97M-V": -1.34}, {"member": "H2O", "note": "0.8 per nm²; O bonded to the surface's Zr at 2.26 Å, hydrogen-bonded; the search also met a lower product of a reaction, at -1.52 eV in r²SCAN+rVV10", "r²SCAN+rVV10": -1.34, "rev-vdW-DF2": -1.18, "RPBE-D3": -1.02, "HSE06-D3": -1.27, "ωB97M-V": -1.31}, {"member": "HF", "note": "0.8 per nm²; F bonded to the surface's Zr at 2.45 Å, hydrogen-bonded; the search also met a lower product of a reaction, at -2.10 eV in r²SCAN+rVV10; its class is unchecked against measurements", "r²SCAN+rVV10": -0.43, "rev-vdW-DF2": -0.31, "RPBE-D3": -0.19, "HSE06-D3": -0.33, "ωB97M-V": -0.33}], "agreement": {"margin": 0.05, "all methods": {"on_each_member's_sign": {"agree": 4, "disagree": 0}, "on_each_pair's_order": {"agree": 4, "disagree": 0, "too_close_to_tell": 2}}, "rev-vdW-DF2 against r²SCAN+rVV10": {"on_each_member's_sign": {"agree": 4, "disagree": 0}, "on_each_pair's_order": {"agree": 5, "disagree": 0, "too_close_to_tell": 1}, "mean_difference": 0.115, "mean_absolute_difference_as_percent_of_the_mean_size": 13.6, "mean_absolute_difference_in_changes_between_members_as_percent_of_their_mean_size": 6.9}, "RPBE-D3 against r²SCAN+rVV10": {"on_each_member's_sign": {"agree": 4, "disagree": 0}, "on_each_pair's_order": {"agree": 4, "disagree": 0, "too_close_to_tell": 2}, "mean_difference": 0.205, "mean_absolute_difference_as_percent_of_the_mean_size": 24.3, "mean_absolute_difference_in_changes_between_members_as_percent_of_their_mean_size": 19.8}, "HSE06-D3 against r²SCAN+rVV10": {"on_each_member's_sign": {"agree": 4, "disagree": 0}, "on_each_pair's_order": {"agree": 4, "disagree": 0, "too_close_to_tell": 2}, "mean_difference": 0.0425, "mean_absolute_difference_as_percent_of_the_mean_size": 6.2, "mean_absolute_difference_in_changes_between_members_as_percent_of_their_mean_size": 10.1}, "ωB97M-V against r²SCAN+rVV10": {"on_each_member's_sign": {"agree": 4, "disagree": 0}, "on_each_pair's_order": {"agree": 4, "disagree": 0, "too_close_to_tell": 2}, "mean_difference": 0.025, "mean_absolute_difference_as_percent_of_the_mean_size": 4.7, "mean_absolute_difference_in_changes_between_members_as_percent_of_their_mean_size": 9.9}}}]}